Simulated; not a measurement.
{"formula": "SrBe2Si2O7", "space_group": "Pmn2_1", "property": "orbital make-up of the electronic states", "method": {"name": "r²SCAN, with Löwdin's projections of the states", "program": "our DFT code", "known_error": "In our tests on 61 crystals, our DFT code and VASP agreed within 0.05 eV on a centre and 1 point on a share nine times in ten, but another choice of orbitals often changes a share by 10 to 60% of itself, and typically moves a centre by 0.1 eV, or by 0.3 for an early metal's d and 0.7 for a metal's p."}, "notes": ["Our DFT code projects the states on free atoms' orbitals, made orthogonal by Löwdin's method, and our own script averages over energy, so counts and shares are approximate.", "A shell's centre is the mean energy of the middle 80% of its filled states, over all its element's atoms, and its marks are the means around their 10% and 90% points. Its count includes its share of the bonds, so a formally empty shell has one too.", "What a shell has below the lowest energy that is counted, as in the 2s bands of N, O and F, is left out, so its count can be short.", "Energies are from the valence-band top, and states are counted down to −12 eV. A shell may have gaps between its marks, so its centre is a mean and needn't be a level. Weight in a distant band can pull a mark far out, and the centre too.", "The shares of the highest filled and the lowest empty state are means over any states that are degenerate with them. Those within 0.3 eV can differ, since a flatter band nearby can outweigh that state.", "The empty d shell of Sr is projected on for the shares, and not for the counts.", "The d shell of Sr is wide enough to take in part of the neighbours' states, so its weight in the filled states can be too high.", "The remaining notes are on the crystal's structure and ground state.", "The gap in r²SCAN is typically 20 to 30% too narrow, by our tests."], "caution": "Some of these results are doubtful; see the notes after them.", "values": {"filled_shells": {"Si 3p": {"electrons_per_atom": 0.9, "centre_eV": -4.09, "lower_mark_eV": -5.9, "upper_mark_eV": -1.8}, "O 2p": {"electrons_per_atom": 5.1, "centre_eV": -2.43, "lower_mark_eV": -5.5, "upper_mark_eV": -0.5}}, "shares_within_0.3_eV_of_the_valence_band_top_percent": {"O 2p": 96, "Sr 4d": 1, "Si 3p": 1, "the rest": 2}, "shares_within_0.3_eV_of_the_conduction_band_bottom_percent": {"O 2p": 3, "Sr 4d": 2, "Si 3p": 1, "the rest": 95}, "shares_of_the_highest_filled_state_percent": {"O 2p": 97, "Sr 4d": 1, "the rest": 1}, "shares_of_the_lowest_empty_state_percent": {"Sr 4d": 1, "O 2p": 1, "the rest": 98}}, "structure": {"cell": {"a": 11.512, "b": 4.827, "c": 4.6}, "sites": [["Sr", "2a", 0, 0.1864, 0], ["Be", "4b", 0.2497, 0.8314, 0.0086], ["Si", "4b", 0.1273, 0.6718, 0.4956], ["O", "2a", 0, 0.788, 0.6118], ["O", "4b", 0.1309, 0.7257, 0.1503], ["O", "4b", 0.1345, 0.3469, 0.5725], ["O", "4b", 0.2272, 0.8589, 0.6537]], "relaxed_in": "r²SCAN", "starting_structure": "a guess, made by putting other elements into another crystal's structure, and relaxing or resizing it with learned potentials"}, "ground_state": {"method": "r²SCAN", "program": "our DFT code", "energy_above_hull_meV_per_atom": 0, "magnetic_order": "none"}, "notes_on_the_results": {"notes": ["The rest of the states lies in shells that aren't named, such as most elements' outer s, or in no orbital, as between the atoms. At the conduction-band bottom it is so large that the named shells are a poor description. Most metals' empty p shells aren't projected on, so their neighbours' counts and shares take in part of that weight."]}, "run_times": {"this_property": ["Our DFT code, r²SCAN single point with density of states, 2 runs (24 atoms, 90 k-points, 720-point k-mesh for the density of states): 64 to 97 s each on 16 vCPUs (Intel Xeon).", "Of these, the runs added for the analysis of the shells (methods run: r²SCAN) used 17 vCPU-minutes.", "Of these, the runs added for the analysis of the band edges (methods run: r²SCAN) used 26 vCPU-minutes.", "A calculation may also rest on runs that weren't added for it."]}}